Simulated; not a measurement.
{"formula": "Fr2RuF6", "space_group": "P-3m1", "property": "orbital make-up of the electronic states", "method": {"name": "r²SCAN, with Löwdin's projections of the states", "program": "our DFT code", "known_error": "In our tests on 61 crystals, our DFT code and VASP agreed within 0.05 eV on a centre and 1 point on a share nine times in ten, but another choice of orbitals often changes a share by 10 to 60% of itself, and typically moves a centre by 0.1 eV, or by 0.3 for an early metal's d and 0.7 for a metal's p."}, "notes": ["Our DFT code projects the states on free atoms' orbitals, made orthogonal by Löwdin's method, and our own script averages over energy, so counts and shares are approximate.", "A shell's centre is the mean energy of the middle 80% of its filled states, over all its element's atoms, and its marks are the means around their 10% and 90% points. Its count includes its share of the bonds, so a formally empty shell has one too.", "What a shell has below the lowest energy that is counted, as in the 2s bands of N, O and F, is left out, so its count can be short.", "Energies are from the valence-band top, and states are counted down to −12 eV. A shell may have gaps between its marks, so its centre is a mean and needn't be a level. Weight in a distant band can pull a mark far out, and the centre too.", "The shares of the highest filled and the lowest empty state are means over any states that are degenerate with them. Those within 0.3 eV can differ, since a flatter band nearby can outweigh that state.", "The rest of the states lies in shells that aren't named, such as most elements' outer s, or in no orbital, as between the atoms. Most metals' empty p shells aren't projected on, so their neighbours' counts and shares take in part of that weight.", "The values leave out spin–orbit coupling.", "The remaining notes are on the crystal's structure and ground state.", "Rough estimates, from structures that learned potentials relaxed, put some other structures of this formula higher, and DFT didn't calculate them.", "Nearly all the compounds of Fr from which the hull is built are copies of like elements' compounds, so a missing competing phase is likelier than usual.", "The magnetic orders were compared without spin–orbit coupling, which is strong on Ru, and can change which is lowest.", "r²SCAN can choose the wrong magnetic order, or give one to a crystal that really has none."], "caution": "The crystal's structure or ground state is in some doubt; see the notes after the results.", "structure": {"cell": {"a": 6.352, "c": 5.099}, "sites": [["Fr", "2d", "1/3", "2/3", 0.2948], ["Ru", "1a", 0, 0, 0], ["F", "6i", 0.1453, 0.8547, 0.7872]], "relaxed_in": "r²SCAN", "starting_structure": "a guess, made by putting other elements into another crystal's structure, with its cell estimated from like compounds, by learned potentials and a fit to DFT's volumes"}, "values": {"filled_shells": {"Ru 4d": {"electrons_per_atom": 5.6, "centre_eV": -4.08, "lower_mark_eV": -7.2, "upper_mark_eV": -0.3}, "F 2p": {"electrons_per_atom": 5.6, "centre_eV": -4.68, "lower_mark_eV": -6.8, "upper_mark_eV": -3.4}}, "shares_within_0.3_eV_of_the_valence_band_top_percent": {"Ru 4d": 70, "F 2p": 28, "the rest": 2}, "shares_within_0.3_eV_of_the_conduction_band_bottom_percent": {"Ru 4d": 75, "F 2p": 23, "the rest": 2}, "shares_of_the_highest_filled_state_percent": {"Ru 4d": 70, "F 2p": 29, "the rest": 1}, "shares_of_the_lowest_empty_state_percent": {"Ru 4d": 75, "F 2p": 22, "the rest": 3}}, "ground_state": {"method": "r²SCAN", "program": "our DFT code", "energy_above_hull_meV_per_atom": 0, "magnetic_order": "antiferromagnetic", "kind_of_order_is_decided_in_this_method": false}, "notes_on_the_results": {"notes": ["The remaining notes are on the crystal's structure and ground state.", "The magnetic order is undecided, since the lowest states are too close to rank with confidence.", "A distortion to a lower symmetry strains the crystal by up to 0.9% and shifts atoms by up to 0.05 Å, which is averaged out in the structure that is given.", "Without a U, the gap in r²SCAN of a compound with moments on an open d shell can be several times too narrow."]}, "run_times": {"this_property": ["Our DFT code, r²SCAN single point with density of states (18 atoms, 108 k-points, 600-point k-mesh for the density of states, spin-polarised): 71 s on 16 vCPUs (Intel Xeon)."]}}